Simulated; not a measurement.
{"material": "Cmcm TiSi₂(001) on F-43m CdTe(110)", "family": "metals on semiconductors and insulators", "design": {"substrate": "CdTe", "film": "TiSi2 Cmcm", "fit": 1}, "method": "One abrupt interface between two stoichiometric slabs in vacuum, at 0 K, with the film strained to the substrate. Indices are on the axes of each space group's standard setting. Each crystal was relaxed beforehand in r²SCAN+rVV10 in VASP. The learned potential PET-MAD ranked its faces and endings, and with D3 chose the arrangement, and but for magnetic metals and some other magnets set the film's thinning and inner displacements and each slab's far face, which DFT holds as they are. r²SCAN+rVV10 in our DFT code (PAW, 480 eV, dipole correction) relaxed up to 6 Å on each side of the interface, and the same atoms of each slab alone, for up to three pairs of endings. The values are those of the pair with the highest work of separation less the cost of its two cuts, which is the potential's less what the bare slabs gain in DFT. Band edges are those of the unstrained bulk crystals in HSE06, plus any spin–orbit shift from r²SCAN in VASP, lined up by the atoms' potentials in each slab's middle, and followed to the interface along any field there.", "check_against_measurements": {"summary": "The barriers were compared with published measurements on 249 pairs, whatever face was measured and with a pair's two barriers related by its measured gap, and were 0.45 eV off for electrons and 0.53 for holes (root mean square), with the largest misses on wide gaps. Their differences between two substrates under one metal beat predicting none, though for electrons only narrowly without the gaps of over 5 eV, but those between two metals on one substrate didn't: they were 0.44 eV off against 0.38, though 70% of those measured at 0.2 eV or more had the right sign. The works were compared with those of 62 pairs, mostly from liquid drops on ceramics or glass and then raised by 28% (the median by which the solid metals' calculated surface energies exceed their liquids' measured surface tensions), and were 0.76 J/m² too high on average, most of all on nitrides, SiC and diamond, and their differences were worse than predicting none (1.04 against 0.54 J/m²). The dipole is unchecked. Where two metals' barriers were calculated to differ by 0.65 eV or more, the measured difference was typically a third of that, so a ranking of metals is the calculation's, and may not hold in real contacts. The 25 electron barriers that were calculated at 0.6 eV or less, with 1.5 eV or more for holes, were 0.5 eV too low on average. About a fifth of the library was added after this comparison: most of its magnets, ordered alloys and semimetals, every crystal of over 24 atoms, and those with Pr, Nd or a noble gas. Eleven electron barriers with those metals, seven of them Cr's, were then 0.77 eV off, or 0.43 without Cr on BN, which was 2.2 eV too low. Three more were stopped unfinished.", "properties": {"electron barrier": {"bar": "missed, with an error in a change of substrate of 0.63 eV, against a bar of 0.40 and 1.31 for predicting no change", "least_change_taken_as_resolved": "0.65 eV"}, "hole barrier": {"bar": "missed, with an error in a change of substrate of 0.80 eV, against a bar of 0.40 and 1.71 for predicting no change", "least_change_taken_as_resolved": "0.8 eV"}}, "failed": {"a barrier's change between two metals on one substrate": "an error of 0.44 eV, against a bar of 0.40 and 0.38 for predicting no change", "work of separation": "an error in a change of 1.04 J/m², against a bar of 0.45 and 0.54 for predicting no change"}}, "known_limit": "Against measurements of liquid metals on crystals with a gap, this method's works of separation did worse than predicting no change. They are those of ideal, clean faces, and can be many times the measured ones, above all on diamond, SiC and nitrides. Our DFT code often warns that a k-mesh, which is shifted off Γ, lacks the crystal's symmetry. For 107 bulk crystals with that warning, the HSE06 gaps were within 0.1 eV of VASP's. Its effect on the slabs is untested.", "warnings": ["Nothing tests how far the two crystals would react in time, or whether this interface could be grown. Other faces, endings or oxygen contents can give very different values."], "caution": "Some of these results are doubtful; see the notes after them.", "substrate": {"formula": "CdTe", "space_group": "F-43m", "lattice_lengths_A": [6.527, 6.527, 6.527], "face": "(110)", "cells_in_the_ending": 1, "outer_planes_before_relaxing": "CdTe, CdTe at 2.3 Å", "on_the_relaxed_bare_face": "each element's outermost atom lies at a depth of 0.0 Å for Te and 0.8 Å for Cd", "hse06_gap_eV": 1.29, "r2scan_rvv10_gap_without_spin_orbit_coupling_eV": 1.17, "spin_orbit_coupling_included": true, "bare_ionisation_energy_eV": 5.45, "bare_electron_affinity_eV": 4.16}, "film": {"formula": "TiSi2", "space_group": "Cmcm", "lattice_lengths_A": [3.522, 13.501, 3.563], "face": "(001)", "cells_in_the_ending": 1, "outer_planes_before_relaxing": "TiSi₂, TiSi₂ at 1.8 Å", "on_the_relaxed_bare_face": "each element's outermost atom lies at a depth of 0.0 Å for Si and 0.2 Å for Ti", "note": "The lattice lengths are the unstrained crystal's, and the bare levels the strained film's.", "bare_work_function_eV": 4.53}, "fit": "5 cells of TiSi₂(001) on 4 of CdTe(110), with [510] along [1-1-1], in 120.5 Å² and 185 atoms; the film is strained by +4.8% and −3.3% in the plane and −0.8% along its normal", "values": {"electron_barrier_eV": 0.18, "hole_barrier_eV": 1.11, "work_of_separation_J_per_m2": 0.84, "shortest_distance_across_A": 2.58, "interface_dipole_eV": 0.19}, "standard_errors": {"electron_barrier_eV": 0.2, "hole_barrier_eV": 0.2, "interface_dipole_eV": 0.2}, "definitions": {"electron_barrier_eV": "The substrate's conduction edge less the Fermi level.", "hole_barrier_eV": "The Fermi level less the substrate's valence edge.", "work_of_separation_J_per_m2": "The energy to part the interface into two relaxed slabs, with the film still strained.", "shortest_distance_across_A": "The shortest distance between an atom of the substrate and one of the film.", "interface_dipole_eV": "How far joining raises the film's levels against the substrate's, from where a common vacuum level puts them.", "standard_errors": "Rough allowances for tied endings, a field in a slab, charge in r²SCAN's bands or a semimetal's gap on the k-mesh. They aren't statistical, and leave out the method's own error."}, "search": ["the learned potential PET-MAD, with D3's dispersion, relaxed 32 placings, and has a work of separation of 1.04 J/m² for this one", "CdTe ends, before relaxing and in one cell of its face, in CdTe, CdTe at 2.3 Å", "TiSi₂ ends, before relaxing and in one cell of its face, in TiSi₂, TiSi₂ at 1.8 Å"], "other_endings": [], "bonding": "shortest distance across 2.58 Å (Si–Te, the film's atom first); contacts within 1.17 times their covalent radii and 0.7 Å of both atoms' shortest: Si–Te 1.7 per nm² at 2.58 Å, Si–Cd 8.3 per nm² at 2.69–2.83 Å, Ti–Te 5.0 per nm² at 2.78–2.98 Å, Ti–Cd 4.1 per nm² at 3.01–3.29 Å", "structure": {"cell_A": [[9.23, 6.527, 0.0], [-9.23, 6.527, 0.0], [0.0, 0.0, 48.0]], "symbols": "Cd Te Cd Te Cd Te Cd Te Cd Te Cd Te Cd Te Cd Te Cd Te Cd Te Cd Te Cd Te Cd Te Cd Te Cd Te Cd Te Cd Te Cd Te Cd Te Cd Te Cd Te Cd Te Cd Te Cd Te Cd Te Cd Te Cd Te Cd Te Cd Te Cd Te Cd Te Cd Te Cd Te Cd Te Cd Te Cd Te Cd Te Cd Te Cd Te Cd Te Ti Si Si Ti Si Si Ti Si Si Ti Si Si Ti Si Si Ti Si Si Ti Si Si Ti Si Si Ti Si Si Ti Si Si Ti Si Si Ti Si Si Ti Si Si Ti Si Si Ti Si Si Ti Si Si Ti Si Si Ti Si Si Ti Si Si Ti Si Si Ti Si Si Ti Si Si Ti Si Si Ti Si Si Ti Si Si Ti Si Si Ti Si Si Ti Si Si Ti Si Si Ti Si Si Ti Si Si Ti Si Si Ti Si Si Ti Si Si Ti Si Si", "substrate_atoms": 80, "positions_from_the_learned_potential_A": [[-2.31, 10.26, 7.88], [4.61, 5.04, 7.07], [-4.62, 6.46, 9.49], [-2.31, 8.11, 9.62], [-2.31, 9.79, 11.88], [4.62, 4.9, 11.88], [4.62, 6.53, 14.19], [-2.31, 8.16, 14.19], [-2.31, 9.79, 16.5], [4.62, 4.9, 16.5], [-4.62, 6.53, 18.8], [-2.31, 8.16, 18.8], [-2.31, 9.79, 21.11], [4.62, 4.9, 21.11], [-4.62, 6.53, 23.42], [-2.31, 8.16, 23.42], [-2.21, 9.74, 25.72], [4.74, 4.88, 25.75], [-5.37, 5.5, 28.39], [-2.55, 7.79, 27.67], [2.3, 3.73, 7.88], [-0.0, 5.04, 7.07], [-0.0, 12.99, 9.49], [-6.93, 8.11, 9.62], [2.31, 3.26, 11.88], [0.0, 4.9, 11.88], [0.0, 6.53, 14.19], [2.31, 1.63, 14.19], [2.31, 3.26, 16.5], [0.0, 4.9, 16.5], [0.0, 0.0, 18.8], [2.31, 1.63, 18.8], [2.31, 3.26, 21.11], [0.0, 4.9, 21.11], [0.0, 0.0, 23.42], [2.31, 1.63, 23.42], [2.38, 3.37, 25.64], [0.01, 4.86, 25.69], [0.01, 11.98, 28.45], [2.05, 2.16, 28.29], [2.3, 10.26, 7.88], [-0.0, 11.57, 7.07], [-0.0, 6.46, 9.49], [2.3, 8.11, 9.62], [2.31, 9.79, 11.88], [0.0, 11.42, 11.88], [0.0, 13.05, 14.19], [2.31, 8.16, 14.19], [2.31, 9.79, 16.5], [0.0, 11.42, 16.5], [0.0, 6.53, 18.8], [2.31, 8.16, 18.8], [2.31, 9.79, 21.11], [0.0, 11.42, 21.11], [0.0, 6.53, 23.42], [2.31, 8.16, 23.42], [2.23, 9.74, 25.72], [0.01, 11.44, 25.75], [0.01, 6.61, 27.85], [2.56, 7.79, 27.66], [-2.31, 3.73, 7.88], [-4.62, 5.04, 7.07], [4.61, 6.46, 9.49], [6.92, 8.11, 9.62], [-2.31, 3.26, 11.88], [-4.62, 4.9, 11.88], [-4.62, 6.53, 14.19], [6.92, 8.16, 14.19], [-2.31, 3.26, 16.5], [-4.62, 4.9, 16.5], [4.62, 6.53, 18.8], [6.92, 8.16, 18.8], [-2.31, 3.26, 21.11], [-4.62, 4.9, 21.11], [4.62, 6.53, 23.42], [-2.31, 1.63, 23.42], [-2.37, 3.37, 25.64], [-4.73, 4.88, 25.75], [5.38, 5.5, 28.39], [-2.03, 2.16, 28.29], [-1.83, 7.93, 40.74], [-1.83, 3.3, 40.93], [0.02, 5.97, 40.75], [0.01, 3.98, 39.05], [0.01, 8.4, 39.04], [-1.83, 5.94, 39.08], [-1.83, 7.89, 37.26], [-1.83, 3.49, 37.29], [0.01, 5.94, 37.29], [0.01, 4.0, 35.55], [0.01, 8.4, 35.55], [-1.84, 5.95, 35.55], [-1.83, 7.89, 33.82], [-1.83, 3.46, 33.8], [0.01, 5.94, 33.83], [0.01, 3.98, 32.08], [0.01, 8.46, 32.03], [-1.81, 5.98, 32.1], [-1.82, 7.9, 30.31], [-1.91, 3.89, 30.21], [0.01, 5.83, 30.38], [1.86, 7.93, 40.74], [1.86, 3.3, 40.93], [3.71, 5.97, 40.75], [3.71, 3.98, 39.05], [3.71, 8.4, 39.04], [1.86, 5.94, 39.08], [1.86, 7.89, 37.26], [1.86, 3.49, 37.29], [3.7, 5.94, 37.29], [3.7, 4.0, 35.55], [3.7, 8.4, 35.55], [1.86, 5.95, 35.55], [1.85, 7.89, 33.82], [1.86, 3.46, 33.8], [3.71, 5.95, 33.82], [3.72, 3.97, 32.14], [3.69, 8.45, 32.04], [1.84, 5.98, 32.11], [1.85, 7.9, 30.31], [1.92, 3.91, 30.21], [3.59, 5.87, 30.39], [-5.53, 7.93, 40.74], [3.7, 9.83, 40.93], [-3.68, 5.97, 40.75], [-3.68, 3.98, 39.05], [-3.68, 8.4, 39.04], [-5.52, 5.94, 39.08], [-5.53, 7.89, 37.26], [3.7, 10.02, 37.29], [-3.68, 5.94, 37.29], [-3.68, 4.0, 35.55], [-3.68, 8.4, 35.55], [-5.53, 5.95, 35.55], [-5.53, 7.89, 33.8], [3.69, 10.02, 33.82], [-3.69, 5.95, 33.82], [-3.7, 3.97, 32.14], [-3.66, 8.45, 32.04], [-5.49, 5.92, 32.05], [-5.45, 7.87, 30.33], [3.73, 9.91, 30.18], [-3.57, 5.86, 30.38], [5.55, 7.93, 40.74], [-3.68, 9.83, 40.93], [7.4, 5.97, 40.75], [-1.83, 10.5, 39.05], [-1.83, 1.87, 39.04], [5.55, 5.94, 39.08], [5.55, 7.89, 37.26], [-3.68, 10.02, 37.29], [7.4, 5.94, 37.29], [-1.83, 10.52, 35.55], [-1.83, 1.88, 35.55], [5.55, 5.95, 35.55], [5.56, 7.89, 33.8], [-3.67, 10.02, 33.82], [7.4, 5.95, 33.78], [-1.84, 10.5, 32.07], [-1.85, 1.98, 31.92], [5.51, 5.92, 32.05], [5.49, 7.87, 30.34], [-3.71, 9.91, 30.18], [7.35, 5.89, 30.34], [0.01, 1.4, 40.74], [0.01, 9.83, 40.93], [-7.37, 5.97, 40.75], [1.86, 10.5, 39.05], [1.86, 1.87, 39.04], [0.01, 12.47, 39.08], [0.01, 1.36, 37.26], [0.01, 10.02, 37.29], [-7.37, 5.94, 37.29], [1.86, 10.52, 35.55], [1.86, 1.88, 35.55], [0.01, 12.48, 35.55], [0.01, 1.38, 33.78], [0.01, 10.03, 33.81], [-7.38, 5.95, 33.78], [1.86, 10.5, 32.06], [1.88, 1.99, 31.91], [0.01, 12.47, 32.02], [0.01, 1.34, 30.25], [0.01, 9.85, 30.13], [-7.33, 5.9, 30.34]], "relaxed_positions_A": [[-2.31, 10.26, 7.88], [4.61, 5.04, 7.07], [-4.62, 6.46, 9.49], [-2.31, 8.11, 9.62], [-2.31, 9.79, 11.88], [4.62, 4.9, 11.88], [4.62, 6.53, 14.19], [-2.31, 8.16, 14.19], [-2.31, 9.79, 16.5], [4.62, 4.9, 16.5], [-4.62, 6.53, 18.8], [-2.31, 8.16, 18.8], [-2.31, 9.79, 21.11], [4.62, 4.9, 21.11], [-4.62, 6.53, 23.42], [-2.31, 8.16, 23.42], [-2.21, 9.78, 25.71], [4.74, 4.9, 25.74], [-5.37, 5.5, 28.41], [-2.54, 7.83, 27.62], [2.3, 3.73, 7.88], [-0.0, 5.04, 7.07], [-0.0, 12.99, 9.49], [-6.93, 8.11, 9.62], [2.31, 3.26, 11.88], [0.0, 4.9, 11.88], [0.0, 6.53, 14.19], [2.31, 1.63, 14.19], [2.31, 3.26, 16.5], [0.0, 4.9, 16.5], [0.0, 0.0, 18.8], [2.31, 1.63, 18.8], [2.31, 3.26, 21.11], [0.0, 4.9, 21.11], [0.0, 0.0, 23.42], [2.31, 1.63, 23.42], [2.38, 3.39, 25.64], [0.0, 4.87, 25.69], [0.01, 12.0, 28.44], [2.07, 2.17, 28.3], [2.3, 10.26, 7.88], [-0.0, 11.57, 7.07], [-0.0, 6.46, 9.49], [2.3, 8.11, 9.62], [2.31, 9.79, 11.88], [0.0, 11.42, 11.88], [0.0, 13.05, 14.19], [2.31, 8.16, 14.19], [2.31, 9.79, 16.5], [0.0, 11.42, 16.5], [0.0, 6.53, 18.8], [2.31, 8.16, 18.8], [2.31, 9.79, 21.11], [0.0, 11.42, 21.11], [0.0, 6.53, 23.42], [2.31, 8.16, 23.42], [2.22, 9.78, 25.7], [0.0, 11.48, 25.73], [0.01, 6.74, 27.83], [2.56, 7.83, 27.62], [-2.31, 3.73, 7.88], [-4.62, 5.04, 7.07], [4.61, 6.46, 9.49], [6.92, 8.11, 9.62], [-2.31, 3.26, 11.88], [-4.62, 4.9, 11.88], [-4.62, 6.53, 14.19], [6.92, 8.16, 14.19], [-2.31, 3.26, 16.5], [-4.62, 4.9, 16.5], [4.62, 6.53, 18.8], [6.92, 8.16, 18.8], [-2.31, 3.26, 21.11], [-4.62, 4.9, 21.11], [4.62, 6.53, 23.42], [-2.31, 1.63, 23.42], [-2.37, 3.39, 25.64], [-4.73, 4.9, 25.74], [5.39, 5.5, 28.41], [-2.05, 2.17, 28.3], [-1.83, 7.89, 40.81], [-1.83, 3.26, 41.0], [0.02, 5.93, 40.82], [0.01, 3.94, 39.12], [0.01, 8.36, 39.1], [-1.83, 5.91, 39.15], [-1.83, 7.85, 37.33], [-1.83, 3.46, 37.36], [0.01, 5.9, 37.35], [0.01, 3.96, 35.61], [0.01, 8.37, 35.61], [-1.84, 5.91, 35.61], [-1.84, 7.87, 33.86], [-1.83, 3.42, 33.84], [0.01, 5.93, 33.87], [0.01, 3.97, 32.08], [0.01, 8.39, 32.06], [-1.81, 5.95, 32.11], [-1.84, 7.88, 30.31], [-1.9, 3.83, 30.26], [0.01, 5.87, 30.38], [1.86, 7.89, 40.81], [1.86, 3.26, 41.0], [3.71, 5.93, 40.82], [3.71, 3.94, 39.12], [3.71, 8.36, 39.1], [1.86, 5.91, 39.15], [1.86, 7.85, 37.33], [1.86, 3.46, 37.36], [3.7, 5.9, 37.35], [3.7, 3.96, 35.61], [3.7, 8.37, 35.61], [1.86, 5.91, 35.61], [1.86, 7.87, 33.86], [1.85, 3.42, 33.84], [3.71, 5.93, 33.86], [3.71, 3.94, 32.15], [3.68, 8.41, 32.07], [1.83, 5.96, 32.11], [1.86, 7.88, 30.31], [1.92, 3.83, 30.26], [3.58, 5.88, 30.39], [-5.53, 7.89, 40.81], [3.7, 9.79, 41.0], [-3.68, 5.93, 40.82], [-3.68, 3.94, 39.12], [-3.68, 8.36, 39.1], [-5.52, 5.91, 39.15], [-5.53, 7.85, 37.33], [3.7, 9.98, 37.36], [-3.68, 5.9, 37.35], [-3.68, 3.96, 35.61], [-3.68, 8.37, 35.61], [-5.53, 5.91, 35.61], [-5.53, 7.86, 33.82], [3.69, 9.98, 33.86], [-3.68, 5.93, 33.86], [-3.69, 3.94, 32.15], [-3.66, 8.41, 32.07], [-5.5, 5.87, 32.04], [-5.47, 7.85, 30.38], [3.73, 9.86, 30.22], [-3.56, 5.87, 30.39], [5.55, 7.89, 40.81], [-3.68, 9.79, 41.0], [7.4, 5.93, 40.82], [-1.83, 10.47, 39.12], [-1.83, 1.83, 39.1], [5.55, 5.91, 39.15], [5.55, 7.85, 37.33], [-3.68, 9.98, 37.36], [7.4, 5.9, 37.35], [-1.83, 10.49, 35.61], [-1.83, 1.84, 35.61], [5.55, 5.91, 35.61], [5.55, 7.86, 33.82], [-3.67, 9.98, 33.86], [7.4, 5.92, 33.82], [-1.84, 10.44, 32.09], [-1.83, 1.96, 31.96], [5.52, 5.87, 32.04], [5.49, 7.85, 30.38], [-3.7, 9.86, 30.22], [7.37, 5.89, 30.35], [0.01, 1.36, 40.81], [0.01, 9.79, 41.0], [-7.37, 5.93, 40.82], [1.86, 10.47, 39.12], [1.86, 1.83, 39.1], [0.01, 12.43, 39.15], [0.01, 1.33, 37.33], [0.01, 9.98, 37.36], [-7.37, 5.9, 37.35], [1.86, 10.49, 35.61], [1.86, 1.84, 35.61], [0.01, 12.44, 35.61], [0.01, 1.34, 33.8], [0.01, 9.98, 33.84], [-7.38, 5.92, 33.81], [1.86, 10.44, 32.08], [1.85, 1.96, 31.96], [0.01, 12.42, 32.01], [0.01, 1.32, 30.28], [0.01, 9.81, 30.19], [-7.34, 5.89, 30.35]], "largest_force_eV_per_A": 0.015}, "notes_on_the_results": {"warnings": ["The Fermi level has reached r²SCAN's own conduction band, whose carriers hold it back, so the barriers are less sure. The edges are read just behind the relaxed atoms.", "The joined cell has rearranged, moving an atom of Cd in CdTe by 1.3 Å, and another search could end elsewhere.", "The crystals have begun to react or mix, and the values include that. These atoms have lost at least half of their shortest bonds to their own crystal, and are bonded to the other: 1 Cd of CdTe (from Te to Si)."]}, "run_times": ["structure search with the learned potential PET-MAD and D3 (185 atoms): 227 s on 16 vCPUs (Intel Xeon).", "r²SCAN+rVV10 potentials and edges of a bulk crystal in our DFT code (2 atoms): 4 s on 16 vCPUs (AMD EPYC).", "HSE06 band edges of a bulk crystal in our DFT code (2 atoms): 9 s on 16 vCPUs (AMD EPYC).", "r²SCAN+rVV10 relaxation of a slab in our DFT code, 3 runs (80 to 185 atoms): 57 to 615 s each on 16 vCPUs (AMD EPYC).", "r²SCAN+rVV10 single point of a slab in our DFT code (185 atoms): 676 s on 60 vCPUs (Intel Xeon).", "r²SCAN+rVV10 single point of a slab in our DFT code, 2 runs (80 to 105 atoms): 91 to 197 s each on 16 vCPUs (AMD EPYC)."]}